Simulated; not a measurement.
{"material": "Fdd2 Sr₃As₄(010) on P6₃/mmc LiNbO₂(0001)", "family": "junctions of semiconductors and insulators", "design": {"substrate": "LiNbO2", "film": "Sr3As4", "fit": 1}, "method": "One abrupt interface between two stoichiometric slabs in vacuum, at 0 K, with the film strained to the substrate. Indices are on the axes of each space group's standard setting. Each crystal was relaxed beforehand in r²SCAN+rVV10 in VASP. The learned potential PET-MAD ranked its faces and endings, and with D3 chose the arrangement, and but for magnetic metals and some other magnets set the film's thinning and inner displacements and each slab's far face, which DFT holds as they are. r²SCAN+rVV10 in our DFT code (PAW, 480 eV, dipole correction) relaxed up to 6 Å on each side of the interface, and the same atoms of each slab alone, for up to three pairs of endings. The values are those of the pair with the highest work of separation less the cost of its two cuts, which is the potential's less what the bare slabs gain in DFT. Band edges are those of the unstrained bulk crystals in HSE06, plus any spin–orbit shift from r²SCAN in VASP, lined up by the atoms' potentials in each slab's middle, and followed to the interface along any field there.", "check_against_measurements": {"summary": "The valence offsets were compared with published measurements on 103 pairs, whatever face was measured, and the conduction offsets on 40, many of them derived from measured gaps. They were 0.91 and 0.93 eV off (root mean square). Half of the valence offsets were within 0.38 eV, but 19 missed by over 1 eV, and the worst by 3.9 eV. Sorted afterwards, those with a face that is said to be made neutral by a partly filled plane, or with a warning of a field, did no better than predicting no change, and those with a gap of over 6 eV were about 1.2 eV off. The work and the dipole are unchecked. About a fifth of the library was added after this comparison: most of its magnets, ordered alloys and semimetals, every crystal of over 24 atoms, and those with Pr, Nd or a noble gas.", "properties": {"valence offset": {"bar": "missed, with a mean error in a change of 0.92 eV, against a bar of 0.35 and 1.76 for predicting no change", "least_change_taken_as_resolved": "0.95 eV"}, "conduction offset": {"bar": "missed, with a mean error in a change of 0.70 eV, against a bar of 0.35 and 1.42 for predicting no change", "least_change_taken_as_resolved": "0.95 eV"}}}, "known_limit": "Our DFT code often warns that a k-mesh, which is shifted off Γ, lacks the crystal's symmetry. For 107 bulk crystals with that warning, the HSE06 gaps were within 0.1 eV of VASP's. Its effect on the slabs is untested.", "warnings": ["Nothing tests how far the two crystals would react in time, or whether this interface could be grown. Other faces, endings or oxygen contents can give very different values."], "caution": "Some of these results are doubtful; see the notes after them.", "substrate": {"formula": "LiNbO2", "space_group": "P6_3/mmc", "lattice_lengths_A": [2.896, 2.896, 10.366], "face": "(0001)", "cells_in_the_ending": 2, "outer_planes_before_relaxing": "Li, O₂ at 1.3 Å, Nb₂ at 2.6 Å", "on_the_relaxed_bare_face": "each element's outermost atom lies at a depth of 0.0 Å for Li, 0.9 Å for O and 2.2 Å for Nb", "hse06_gap_eV": 2.36, "r2scan_rvv10_gap_without_spin_orbit_coupling_eV": 1.85, "spin_orbit_coupling_included": true, "bare_ionisation_energy_eV": 1.8, "bare_electron_affinity_eV": -0.56}, "film": {"formula": "Sr3As4", "space_group": "Fdd2", "lattice_lengths_A": [14.872, 17.891, 5.984], "face": "(010)", "cells_in_the_ending": 1, "outer_planes_before_relaxing": "SrAs, SrAs₂ at 1.5 Å, SrAs at 2.9 Å", "on_the_relaxed_bare_face": "each element's outermost atom lies at a depth of 0.0 Å for As and 0.0 Å for Sr", "note": "The lattice lengths are the unstrained crystal's, and the bare levels the strained film's.", "hse06_gap_eV": 1.13, "r2scan_rvv10_gap_without_spin_orbit_coupling_eV": 0.83, "spin_orbit_coupling_included": true, "bare_ionisation_energy_eV": 3.75, "bare_electron_affinity_eV": 2.61}, "fit": "2 cells of Sr₃As₄(010) on 12 of LiNbO₂(0001), with [001] along [2-1-10], in 87.2 Å² and 262 atoms; the film is strained by +1.2% and −3.2% in the plane and +1.0% along its normal", "values": {"valence_offset_eV": -0.69, "conduction_offset_eV": -1.92, "work_of_separation_J_per_m2": 0.95, "shortest_distance_across_A": 2.38, "interface_dipole_eV": 1.26, "alignment": "staggered (type II), with the lower conduction edge in Sr₃As₄ and the higher valence edge in LiNbO₂"}, "standard_errors": {"valence_offset_eV": 0.2, "conduction_offset_eV": 0.2, "interface_dipole_eV": 0.2}, "definitions": {"valence_offset_eV": "The film's valence edge less the substrate's.", "conduction_offset_eV": "The film's conduction edge less the substrate's.", "work_of_separation_J_per_m2": "The energy to part the interface into two relaxed slabs, with the film still strained.", "shortest_distance_across_A": "The shortest distance between an atom of the substrate and one of the film.", "interface_dipole_eV": "How far joining raises the film's levels against the substrate's, from where a common vacuum level puts them.", "standard_errors": "Rough allowances for tied endings, a field in a slab, charge in r²SCAN's bands or a semimetal's gap on the k-mesh. They aren't statistical, and leave out the method's own error."}, "search": ["the learned potential PET-MAD, with D3's dispersion, relaxed 32 placings, and has a work of separation of 1.08 J/m² for this one", "LiNbO₂(0001) is made neutral by a partly filled outer plane, and ends, before relaxing and in 2 cells of its face, in Li, O₂ at 1.3 Å, Nb₂ at 2.6 Å", "Sr₃As₄ ends, before relaxing and in one cell of its face, in SrAs, SrAs₂ at 1.5 Å, SrAs at 2.9 Å"], "other_endings": [], "bonding": "shortest distance across 2.38 Å (Sr–O, the film's atom first); contacts within 1.17 times their covalent radii and 0.7 Å of both atoms' shortest: Sr–O 4.6 per nm² at 2.38–2.66 Å, As–Li 4.6 per nm² at 2.39–2.73 Å, Sr–Li 2.3 per nm² at 3.14–3.26 Å", "structure": {"cell_A": [[-2.896, 5.016, 0.0], [-13.033, -7.524, 0.0], [0.0, 0.0, 56.0]], "symbols": "Li O O Nb Nb O O Li Li O O Nb Nb O O Li Li O O Nb Nb O O Li Li O O Nb Nb O O Li Li O O Nb Nb O O Li Li O O Nb Nb O O Li Li O O Nb Nb O O Li Li O O Nb Nb O O Li Li O O Nb Nb O O Li Li O O Nb Nb O O Li Li O O Nb Nb O O Li Li O O Nb Nb O O Li Li O O Nb Nb O O Li Li O O Nb Nb O O Li Li O O Nb Nb O O Li Li O O Nb Nb O O Li Li O O Nb Nb O O Li Li O O Nb Nb O O Li Li O O Nb Nb O O Li Li O O Nb Nb O O Li Li O O Nb Nb O O Li Li O O Nb Nb O O Li Li O O Nb Nb O O Li Li O O Nb Nb O O Li Sr As As Sr As As Sr Sr As As Sr As As Sr Sr As As Sr As As Sr Sr As As Sr As As Sr Sr As As Sr As As Sr Sr As As Sr As As Sr Sr As As Sr As As Sr Sr As As Sr As As Sr Sr As As Sr As As Sr Sr As As Sr As As Sr", "substrate_atoms": 192, "positions_from_the_learned_potential_A": [[-15.88, -2.49, 6.71], [-1.42, 0.85, 7.55], [-5.81, 3.33, 7.62], [-2.91, 1.67, 8.87], [-4.33, -0.83, 8.93], [-1.46, 0.83, 10.21], [-5.78, 3.35, 10.25], [-2.9, 5.01, 11.49], [-2.88, 0.01, 11.48], [-2.9, 1.67, 12.75], [-4.34, -0.84, 12.75], [-1.45, 0.84, 14.07], [-2.9, -1.67, 14.07], [-2.9, 1.67, 15.4], [-4.34, -0.84, 15.4], [0.0, 0.0, 16.66], [-2.9, 0.0, 16.66], [-1.45, 0.84, 17.93], [-2.9, -1.67, 17.93], [-2.9, 1.67, 19.26], [-4.34, -0.84, 19.26], [-1.45, 0.84, 20.58], [-2.9, -1.67, 20.58], [-2.9, 5.01, 21.84], [-2.89, 0.01, 21.84], [-2.91, 1.65, 23.11], [-4.36, -0.84, 23.11], [-1.44, 0.84, 24.42], [-5.8, 3.34, 24.4], [-2.92, 1.68, 25.8], [-4.3, -0.86, 25.77], [-2.67, 0.05, 26.87], [-7.2, 2.53, 6.71], [-5.76, -1.66, 7.55], [-10.16, 0.82, 7.62], [-7.25, -0.84, 8.87], [-8.68, -3.34, 8.93], [-5.8, -1.68, 10.21], [-10.12, 0.84, 10.25], [-7.24, 2.5, 11.49], [-7.23, -2.5, 11.48], [-7.24, -0.84, 12.75], [-8.69, -3.34, 12.75], [-5.79, -1.67, 14.07], [-7.24, -4.18, 14.07], [-7.24, -0.84, 15.4], [-8.69, -3.34, 15.4], [-4.34, -2.51, 16.66], [-7.24, -2.51, 16.66], [-5.79, -1.67, 17.93], [-7.24, -4.18, 17.93], [-7.24, -0.84, 19.26], [-8.69, -3.34, 19.26], [-5.79, -1.67, 20.58], [-7.24, -4.18, 20.58], [-7.25, 2.5, 21.84], [-7.24, -2.51, 21.85], [-7.23, -0.84, 23.1], [-8.68, -3.35, 23.09], [-5.79, -1.67, 24.45], [-7.26, -4.17, 24.45], [-7.27, -0.87, 25.72], [-8.71, -3.31, 25.76], [-7.14, 2.37, 26.94], [-11.54, 0.02, 6.71], [-10.11, -4.16, 7.55], [-14.5, -1.68, 7.62], [-11.59, -3.35, 8.87], [-13.02, -5.85, 8.93], [-10.15, -4.19, 10.21], [-14.46, -1.66, 10.25], [-11.58, -0.01, 11.49], [-11.57, -5.01, 11.48], [-11.58, -3.34, 12.75], [-13.03, -5.85, 12.75], [-10.14, -4.18, 14.07], [-11.58, -6.69, 14.07], [-11.58, -3.34, 15.4], [-13.03, -5.85, 15.4], [-11.58, 0.0, 16.66], [-11.58, -5.02, 16.66], [-10.14, -4.18, 17.93], [-11.58, -6.69, 17.93], [-11.58, -3.34, 19.26], [-13.03, -5.85, 19.26], [-10.14, -4.18, 20.58], [-11.58, -6.69, 20.58], [-11.58, -0.0, 21.85], [-11.58, -5.01, 21.83], [-11.58, -3.33, 23.09], [-13.05, -5.85, 23.06], [-10.13, -4.18, 24.41], [-14.48, -1.68, 24.38], [-11.59, -3.37, 25.72], [-13.02, -5.85, 25.62], [-11.63, -5.09, 26.69], [-14.44, -4.99, 6.71], [-2.87, 3.36, 7.55], [-4.36, 0.82, 7.62], [-4.35, 4.17, 8.87], [-5.78, 1.68, 8.93], [-2.91, 3.34, 10.21], [-4.33, 0.84, 10.25], [-1.45, 2.5, 11.49], [-4.33, 2.51, 11.48], [-4.34, 4.18, 12.75], [-5.79, 1.67, 12.75], [-2.9, 3.34, 14.07], [-4.34, 0.84, 14.07], [-4.34, 4.18, 15.4], [-5.79, 1.67, 15.4], [-1.45, 2.51, 16.66], [-4.34, 2.51, 16.66], [-2.9, 3.34, 17.93], [-4.34, 0.84, 17.93], [-4.34, 4.18, 19.26], [-5.79, 1.67, 19.26], [-2.9, 3.34, 20.58], [-4.34, 0.84, 20.58], [-14.48, -5.02, 21.84], [-4.34, 2.5, 21.84], [-4.35, 4.18, 23.09], [-5.79, 1.65, 23.1], [-2.9, 3.34, 24.42], [-4.35, 0.82, 24.45], [-4.34, 4.16, 25.73], [-5.8, 1.69, 25.74], [-4.46, 2.52, 26.78], [-5.75, 0.02, 6.71], [-7.21, 0.85, 7.55], [-8.71, -1.68, 7.62], [-8.7, 1.67, 8.87], [-10.12, -0.83, 8.93], [-7.25, 0.83, 10.21], [-8.67, -1.66, 10.25], [-5.79, -0.01, 11.49], [-8.68, 0.01, 11.48], [-8.69, 1.67, 12.75], [-10.14, -0.84, 12.75], [-7.24, 0.84, 14.07], [-8.69, -1.67, 14.07], [-8.69, 1.67, 15.4], [-10.14, -0.84, 15.4], [-5.79, 0.0, 16.66], [-8.69, -0.0, 16.66], [-7.24, 0.84, 17.93], [-8.69, -1.67, 17.93], [-8.69, 1.67, 19.26], [-10.14, -0.84, 19.26], [-7.24, 0.84, 20.58], [-8.69, -1.67, 20.58], [-5.79, -0.0, 21.85], [-8.7, 0.0, 21.85], [-5.8, -3.35, 23.12], [-10.15, -0.82, 23.11], [-7.23, 0.83, 24.43], [-8.69, -1.68, 24.41], [-5.79, -3.33, 25.78], [-10.12, -0.85, 25.76], [-8.66, -0.01, 26.63], [-10.09, -2.49, 6.71], [-11.55, -1.66, 7.55], [-13.05, -4.19, 7.62], [-13.04, -0.84, 8.87], [-14.47, -3.34, 8.93], [-11.6, -1.68, 10.21], [-13.02, -4.17, 10.25], [-10.14, -2.51, 11.49], [-13.02, -2.5, 11.48], [-13.03, -0.84, 12.75], [-14.48, -3.34, 12.75], [-11.58, -1.67, 14.07], [-13.03, -4.18, 14.07], [-13.03, -0.84, 15.4], [-14.48, -3.34, 15.4], [-10.14, -2.51, 16.66], [-13.03, -2.51, 16.66], [-11.58, -1.67, 17.93], [-13.03, -4.18, 17.93], [-13.03, -0.84, 19.26], [-14.48, -3.34, 19.26], [-11.58, -1.67, 20.58], [-13.03, -4.18, 20.58], [-10.15, -2.51, 21.84], [-13.03, -2.51, 21.84], [-13.02, -0.83, 23.08], [-14.49, -3.36, 23.07], [-11.6, -1.66, 24.44], [-13.04, -4.18, 24.39], [-10.17, -5.84, 25.68], [-14.49, -3.34, 25.66], [-10.34, -2.49, 26.85], [-9.04, -0.13, 49.2], [-8.54, -3.22, 49.29], [-4.57, -2.58, 48.08], [-4.84, 0.64, 47.72], [-10.37, -2.57, 47.79], [-7.71, 0.56, 46.45], [-7.39, -2.62, 46.36], [-6.32, 2.95, 44.86], [-11.64, -0.1, 44.77], [-6.32, -1.86, 43.39], [-8.89, -0.03, 43.36], [-8.57, -3.14, 43.32], [-7.41, 2.34, 41.93], [-12.75, -0.75, 41.86], [-7.32, -2.64, 40.35], [-9.95, -0.78, 40.28], [-6.03, 0.0, 38.89], [-3.46, -1.9, 38.84], [-8.86, -4.98, 38.81], [-6.25, -1.95, 37.41], [-8.86, -0.15, 37.34], [-4.88, 0.47, 35.83], [-10.22, -2.58, 35.77], [-7.77, 0.65, 34.36], [-7.44, -2.53, 34.33], [-10.02, -0.63, 34.28], [-5.97, -0.17, 32.9], [-11.23, -3.28, 32.84], [-8.88, -0.15, 31.39], [-8.43, -3.21, 31.05], [-4.46, -2.4, 29.66], [-4.96, 0.54, 30.02], [-10.22, -2.48, 29.5], [-7.7, 0.41, 28.74], [-7.25, -2.57, 27.94], [-1.08, 1.12, 49.2], [-3.47, 3.05, 49.29], [-12.54, -3.83, 48.08], [-9.91, -5.63, 47.72], [-2.4, -1.31, 47.79], [-12.78, -5.72, 46.45], [-2.32, 3.65, 46.36], [-11.39, -3.33, 44.86], [-3.67, 1.16, 44.77], [-14.29, -3.11, 43.39], [-0.92, 1.23, 43.36], [-3.5, 3.13, 43.32], [-12.48, -3.93, 41.93], [-4.78, 0.5, 41.86], [-2.25, 3.63, 40.35], [-1.99, 0.47, 40.28], [-11.1, -6.27, 38.89], [-11.42, -3.15, 38.84], [-3.79, 1.29, 38.81], [-14.21, -3.21, 37.41], [-0.9, 1.11, 37.34], [-12.84, -0.78, 35.83], [-5.15, 3.69, 35.77], [-12.84, -5.62, 34.36], [-2.37, 3.74, 34.33], [-2.05, 0.62, 34.28], [-13.94, -1.47, 32.92], [-6.19, 3.0, 32.78], [-0.88, 1.12, 31.36], [-3.45, 3.06, 30.97], [-12.39, -3.7, 29.95], [-9.97, -5.69, 30.05], [-5.1, 3.67, 29.18], [-12.73, -5.76, 28.71], [-14.9, -3.67, 28.06]], "relaxed_positions_A": [[-15.88, -2.49, 6.71], [-1.42, 0.85, 7.55], [-5.81, 3.33, 7.62], [-2.91, 1.67, 8.87], [-4.33, -0.83, 8.93], [-1.46, 0.83, 10.21], [-5.78, 3.35, 10.25], [-2.9, 5.01, 11.49], [-2.88, 0.01, 11.48], [-2.9, 1.67, 12.75], [-4.34, -0.84, 12.75], [-1.45, 0.84, 14.07], [-2.9, -1.67, 14.07], [-2.9, 1.67, 15.4], [-4.34, -0.84, 15.4], [0.0, 0.0, 16.66], [-2.9, 0.0, 16.66], [-1.45, 0.84, 17.93], [-2.9, -1.67, 17.93], [-2.9, 1.67, 19.26], [-4.34, -0.84, 19.26], [-1.45, 0.84, 20.58], [-2.9, -1.67, 20.58], [-2.9, 5.01, 21.85], [-2.89, 0.01, 21.85], [-2.91, 1.65, 23.14], [-4.36, -0.85, 23.14], [-1.43, 0.84, 24.46], [-5.79, 3.34, 24.43], [-2.92, 1.67, 25.84], [-4.29, -0.87, 25.8], [-2.75, 0.02, 26.84], [-7.2, 2.53, 6.71], [-5.76, -1.66, 7.55], [-10.16, 0.82, 7.62], [-7.25, -0.84, 8.87], [-8.68, -3.34, 8.93], [-5.8, -1.68, 10.21], [-10.12, 0.84, 10.25], [-7.24, 2.5, 11.49], [-7.23, -2.5, 11.48], [-7.24, -0.84, 12.75], [-8.69, -3.34, 12.75], [-5.79, -1.67, 14.07], [-7.24, -4.18, 14.07], [-7.24, -0.84, 15.4], [-8.69, -3.34, 15.4], [-4.34, -2.51, 16.66], [-7.24, -2.51, 16.66], [-5.79, -1.67, 17.93], [-7.24, -4.18, 17.93], [-7.24, -0.84, 19.26], [-8.69, -3.34, 19.26], [-5.79, -1.67, 20.58], [-7.24, -4.18, 20.58], [-7.25, 2.5, 21.85], [-7.24, -2.51, 21.85], [-7.23, -0.84, 23.13], [-8.68, -3.34, 23.12], [-5.79, -1.67, 24.48], [-7.26, -4.18, 24.47], [-7.27, -0.87, 25.77], [-8.71, -3.31, 25.8], [-7.14, 2.36, 26.92], [-11.54, 0.02, 6.71], [-10.11, -4.16, 7.55], [-14.5, -1.68, 7.62], [-11.59, -3.35, 8.87], [-13.02, -5.85, 8.93], [-10.15, -4.19, 10.21], [-14.46, -1.66, 10.25], [-11.58, -0.01, 11.49], [-11.57, -5.01, 11.48], [-11.58, -3.34, 12.75], [-13.03, -5.85, 12.75], [-10.14, -4.18, 14.07], [-11.58, -6.69, 14.07], [-11.58, -3.34, 15.4], [-13.03, -5.85, 15.4], [-11.58, 0.0, 16.66], [-11.58, -5.02, 16.66], [-10.14, -4.18, 17.93], [-11.58, -6.69, 17.93], [-11.58, -3.34, 19.26], [-13.03, -5.85, 19.26], [-10.14, -4.18, 20.58], [-11.58, -6.69, 20.58], [-11.59, -0.01, 21.85], [-11.58, -5.01, 21.84], [-11.58, -3.33, 23.1], [-13.05, -5.86, 23.08], [-10.13, -4.18, 24.43], [-14.48, -1.68, 24.4], [-11.58, -3.37, 25.74], [-13.01, -5.85, 25.66], [-11.62, -5.07, 26.7], [-14.44, -4.99, 6.71], [-2.87, 3.36, 7.55], [-4.36, 0.82, 7.62], [-4.35, 4.17, 8.87], [-5.78, 1.68, 8.93], [-2.91, 3.34, 10.21], [-4.33, 0.84, 10.25], [-1.45, 2.5, 11.49], [-4.33, 2.51, 11.48], [-4.34, 4.18, 12.75], [-5.79, 1.67, 12.75], [-2.9, 3.34, 14.07], [-4.34, 0.84, 14.07], [-4.34, 4.18, 15.4], [-5.79, 1.67, 15.4], [-1.45, 2.51, 16.66], [-4.34, 2.51, 16.66], [-2.9, 3.34, 17.93], [-4.34, 0.84, 17.93], [-4.34, 4.18, 19.26], [-5.79, 1.67, 19.26], [-2.9, 3.34, 20.58], [-4.34, 0.84, 20.58], [-14.47, -5.02, 21.85], [-4.34, 2.5, 21.85], [-4.35, 4.17, 23.12], [-5.79, 1.65, 23.13], [-2.89, 3.34, 24.44], [-4.35, 0.82, 24.47], [-4.34, 4.15, 25.78], [-5.79, 1.69, 25.76], [-4.44, 2.49, 26.78], [-5.75, 0.02, 6.71], [-7.21, 0.85, 7.55], [-8.71, -1.68, 7.62], [-8.7, 1.67, 8.87], [-10.12, -0.83, 8.93], [-7.25, 0.83, 10.21], [-8.67, -1.66, 10.25], [-5.79, -0.01, 11.49], [-8.68, 0.01, 11.48], [-8.69, 1.67, 12.75], [-10.14, -0.84, 12.75], [-7.24, 0.84, 14.07], [-8.69, -1.67, 14.07], [-8.69, 1.67, 15.4], [-10.14, -0.84, 15.4], [-5.79, 0.0, 16.66], [-8.69, 0.0, 16.66], [-7.24, 0.84, 17.93], [-8.69, -1.67, 17.93], [-8.69, 1.67, 19.26], [-10.14, -0.84, 19.26], [-7.24, 0.84, 20.58], [-8.69, -1.67, 20.58], [-5.79, -0.0, 21.85], [-8.7, 0.0, 21.85], [-5.79, -3.34, 23.15], [-10.14, -0.82, 23.13], [-7.23, 0.83, 24.46], [-8.69, -1.68, 24.44], [-5.79, -3.33, 25.82], [-10.12, -0.86, 25.79], [-8.69, 0.0, 26.66], [-10.09, -2.49, 6.71], [-11.55, -1.66, 7.55], [-13.05, -4.19, 7.62], [-13.04, -0.84, 8.87], [-14.47, -3.34, 8.93], [-11.6, -1.68, 10.21], [-13.02, -4.17, 10.25], [-10.14, -2.51, 11.49], [-13.02, -2.5, 11.48], [-13.03, -0.84, 12.75], [-14.48, -3.34, 12.75], [-11.58, -1.67, 14.07], [-13.03, -4.18, 14.07], [-13.03, -0.84, 15.4], [-14.48, -3.34, 15.4], [-10.14, -2.51, 16.66], [-13.03, -2.51, 16.66], [-11.58, -1.67, 17.93], [-13.03, -4.18, 17.93], [-13.03, -0.84, 19.26], [-14.48, -3.34, 19.26], [-11.58, -1.67, 20.58], [-13.03, -4.18, 20.58], [-10.15, -2.51, 21.85], [-13.03, -2.51, 21.84], [-13.02, -0.83, 23.09], [-14.49, -3.36, 23.09], [-11.6, -1.67, 24.45], [-13.03, -4.18, 24.41], [-10.17, -5.84, 25.7], [-14.48, -3.34, 25.69], [-10.35, -2.49, 26.84], [-9.05, -0.13, 49.24], [-8.54, -3.22, 49.33], [-4.58, -2.58, 48.12], [-4.85, 0.63, 47.76], [-10.37, -2.57, 47.83], [-7.71, 0.55, 46.49], [-7.39, -2.62, 46.4], [-6.32, 2.94, 44.9], [-11.64, -0.1, 44.81], [-6.33, -1.86, 43.43], [-8.89, -0.03, 43.4], [-8.57, -3.14, 43.36], [-7.42, 2.34, 41.97], [-12.75, -0.76, 41.9], [-7.32, -2.64, 40.39], [-9.96, -0.79, 40.32], [-6.03, -0.0, 38.93], [-3.46, -1.9, 38.88], [-8.86, -4.99, 38.85], [-6.25, -1.96, 37.45], [-8.87, -0.15, 37.38], [-4.88, 0.47, 35.87], [-10.22, -2.59, 35.81], [-7.77, 0.65, 34.4], [-7.44, -2.54, 34.37], [-10.02, -0.64, 34.32], [-5.96, -0.17, 32.96], [-11.21, -3.27, 32.87], [-8.85, -0.14, 31.4], [-8.42, -3.21, 31.14], [-4.49, -2.39, 29.8], [-4.95, 0.56, 30.06], [-10.22, -2.48, 29.57], [-7.64, 0.48, 28.75], [-7.25, -2.53, 27.84], [-1.08, 1.12, 49.24], [-3.47, 3.05, 49.33], [-12.54, -3.84, 48.12], [-9.91, -5.64, 47.76], [-2.4, -1.32, 47.83], [-12.78, -5.72, 46.49], [-2.32, 3.65, 46.4], [-11.39, -3.33, 44.9], [-3.68, 1.15, 44.81], [-14.29, -3.12, 43.43], [-0.92, 1.22, 43.4], [-3.5, 3.13, 43.36], [-12.48, -3.93, 41.97], [-4.79, 0.5, 41.9], [-2.25, 3.63, 40.39], [-1.99, 0.47, 40.32], [-11.1, -6.27, 38.93], [-11.42, -3.16, 38.88], [-3.8, 1.28, 38.85], [-14.21, -3.21, 37.45], [-0.9, 1.1, 37.38], [-12.85, -0.79, 35.87], [-5.16, 3.68, 35.81], [-12.84, -5.62, 34.4], [-2.37, 3.73, 34.37], [-2.05, 0.62, 34.32], [-13.93, -1.45, 32.97], [-6.18, 3.0, 32.84], [-0.85, 1.11, 31.38], [-3.43, 3.04, 31.1], [-12.42, -3.66, 30.01], [-9.97, -5.66, 30.03], [-5.11, 3.67, 29.33], [-12.75, -5.7, 28.74], [-14.92, -3.62, 28.01]], "largest_force_eV_per_A": 0.057}, "notes_on_the_results": {"warnings": ["Alone, the slab of LiNbO₂ has states deep in its gap, as a face that isn't fully reconstructed does. Its bare levels, the dipole and the work may therefore be far from a real surface's, and so may the line-up where the crystals hardly bond.", "In r²SCAN's narrower gaps the two crystals' bands overlap, so charge that passes between them may make the offsets too small.", "The joined cell has rearranged, moving an atom of Li in LiNbO₂ by 3.0 Å, and another search could end elsewhere."]}, "run_times": ["structure search with the learned potential PET-MAD and D3 (262 atoms): 675 s on 16 vCPUs (AMD EPYC).", "r²SCAN+rVV10 potentials and edges of a bulk crystal in our DFT code, 2 runs (8 to 14 atoms): 8 to 22 s each on 16 vCPUs (AMD EPYC).", "HSE06 band edges of a bulk crystal in our DFT code, 2 runs (8 to 14 atoms): 5 to 25 s each on 16 vCPUs (AMD EPYC).", "r²SCAN+rVV10 relaxation of a slab in our DFT code, 2 runs (70 to 262 atoms): 460 to 1,663 s each on 16 vCPUs (Intel Xeon).", "r²SCAN+rVV10 single point of a slab in our DFT code, 2 runs (70 to 262 atoms): 101 to 369 s each on 16 vCPUs (AMD EPYC, Intel Xeon).", "r²SCAN+rVV10 relaxation of a slab in our DFT code (192 atoms): 1,720 s on 16 vCPUs (Intel Xeon).", "r²SCAN+rVV10 single point of a slab in our DFT code (192 atoms): 598 s on 16 vCPUs (Intel Xeon)."]}